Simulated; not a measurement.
{"series": "Adsorption of the C2 hydrocarbons on bare monoclinic HfO₂(-111)", "what_changes": "the order of the C–C bond", "about": "These values are gathered from the members' own records, and the series may have further members that aren't given here. A pair of members is compared in the methods that have both. The methods disagree on it if two put it in opposite orders, each by more than any stated margin, and it's otherwise too close to tell if one is within that margin. Signs are counted likewise. A percentage is null where the mean size is within the margin. Agreement between methods doesn't show that they're right.", "quantities": [{"quantity": "adsorption energy, in eV", "methods_and_checks": ["Plane-wave PAW DFT, with one adsorbate in a periodic slab's cell. A learned potential proposed the poses, r²SCAN+rVV10 relaxed the best, and the other functionals took its lowest structure, which they relaxed again on metals and left as it was elsewhere, so another form may be lower in them. Each value is for the lowest structure found in which the adsorbate stays whole, counted from the clean slab and the free adsorbate, and is negative for binding. A member that reacted in every start, or in effect in its lowest structure, is missing. Reactions weren't searched for and no barrier was calculated, so a member with no remark on a lower product may be only metastable too. Members can also differ in their cell, as each one's coverage shows, and unlike surfaces in their slab's thickness and in how fully they're ended."], "members": [{"member": "C2H6", "note": "0.8 per nm²; H partly bonded to the surface's Hf at 2.58 Å", "r²SCAN+rVV10": -0.43, "rev-vdW-DF2": -0.32, "RPBE-D3": -0.33, "HSE06-D3": -0.45, "ωB97M-V": -0.45}, {"member": "C2H4", "note": "0.8 per nm²; C bonded to the surface's Hf at 2.90 Å", "r²SCAN+rVV10": -0.66, "rev-vdW-DF2": -0.53, "RPBE-D3": -0.53, "HSE06-D3": -0.68, "ωB97M-V": -0.69}, {"member": "C2H2", "note": "0.8 per nm²; C bonded to the surface's Hf at 2.28 Å", "r²SCAN+rVV10": -1.22, "rev-vdW-DF2": -1.02, "RPBE-D3": -0.84, "HSE06-D3": -1.36, "ωB97M-V": -1.18}], "agreement": {"margin": 0.05, "all methods": {"on_each_member's_sign": {"agree": 3, "disagree": 0}, "on_each_pair's_order": {"agree": 3, "disagree": 0}}, "rev-vdW-DF2 against r²SCAN+rVV10": {"on_each_member's_sign": {"agree": 3, "disagree": 0}, "on_each_pair's_order": {"agree": 3, "disagree": 0}, "mean_difference": 0.147, "mean_absolute_difference_as_percent_of_the_mean_size": 19.0, "mean_absolute_difference_in_changes_between_members_as_percent_of_their_mean_size": 11.4}, "RPBE-D3 against r²SCAN+rVV10": {"on_each_member's_sign": {"agree": 3, "disagree": 0}, "on_each_pair's_order": {"agree": 3, "disagree": 0}, "mean_difference": 0.203, "mean_absolute_difference_as_percent_of_the_mean_size": 26.4, "mean_absolute_difference_in_changes_between_members_as_percent_of_their_mean_size": 35.4}, "HSE06-D3 against r²SCAN+rVV10": {"on_each_member's_sign": {"agree": 3, "disagree": 0}, "on_each_pair's_order": {"agree": 3, "disagree": 0}, "mean_difference": -0.06, "mean_absolute_difference_as_percent_of_the_mean_size": 7.8, "mean_absolute_difference_in_changes_between_members_as_percent_of_their_mean_size": 15.2}, "ωB97M-V against r²SCAN+rVV10": {"on_each_member's_sign": {"agree": 3, "disagree": 0}, "on_each_pair's_order": {"agree": 3, "disagree": 0}, "mean_difference": -0.00333, "mean_absolute_difference_as_percent_of_the_mean_size": 3.9, "mean_absolute_difference_in_changes_between_members_as_percent_of_their_mean_size": 8.9}}}]}